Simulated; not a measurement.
{"material": "C2/m CuAl(11-2) on F-43m AlSb(110)", "family": "metals on semiconductors and insulators", "design": {"substrate": "AlSb", "film": "CuAl", "fit": 1}, "method": "One abrupt interface between two stoichiometric slabs in vacuum, at 0 K, with the film strained to the substrate. Indices are on the axes of each space group's standard setting. Each crystal was relaxed beforehand in r²SCAN+rVV10 in VASP. The learned potential PET-MAD ranked its faces and endings, and with D3 chose the arrangement, and but for magnetic metals and some other magnets set the film's thinning and inner displacements and each slab's far face, which DFT holds as they are. r²SCAN+rVV10 in our DFT code (PAW, 480 eV, dipole correction) relaxed up to 6 Å on each side of the interface, and the same atoms of each slab alone, for up to three pairs of endings. The values are those of the pair with the highest work of separation less the cost of its two cuts, which is the potential's less what the bare slabs gain in DFT. Band edges are those of the unstrained bulk crystals in HSE06, plus any spin–orbit shift from r²SCAN in VASP, lined up by the atoms' potentials in each slab's middle, and followed to the interface along any field there.", "check_against_measurements": {"summary": "The barriers were compared with published measurements on 249 pairs, whatever face was measured and with a pair's two barriers related by its measured gap, and were 0.45 eV off for electrons and 0.53 for holes (root mean square), with the largest misses on wide gaps. Their differences between two substrates under one metal beat predicting none, though for electrons only narrowly without the gaps of over 5 eV, but those between two metals on one substrate didn't: they were 0.44 eV off against 0.38, though 70% of those measured at 0.2 eV or more had the right sign. The works were compared with those of 62 pairs, mostly from liquid drops on ceramics or glass and then raised by 28% (the median by which the solid metals' calculated surface energies exceed their liquids' measured surface tensions), and were 0.76 J/m² too high on average, most of all on nitrides, SiC and diamond, and their differences were worse than predicting none (1.04 against 0.54 J/m²). The dipole is unchecked. Where two metals' barriers were calculated to differ by 0.65 eV or more, the measured difference was typically a third of that, so a ranking of metals is the calculation's, and may not hold in real contacts. The 25 electron barriers that were calculated at 0.6 eV or less, with 1.5 eV or more for holes, were 0.5 eV too low on average. About a fifth of the library was added after this comparison: most of its magnets, ordered alloys and semimetals, every crystal of over 24 atoms, and those with Pr, Nd or a noble gas. Eleven electron barriers with those metals, seven of them Cr's, were then 0.77 eV off, or 0.43 without Cr on BN, which was 2.2 eV too low. Three more were stopped unfinished.", "properties": {"electron barrier": {"bar": "missed, with an error in a change of substrate of 0.63 eV, against a bar of 0.40 and 1.31 for predicting no change", "least_change_taken_as_resolved": "0.65 eV"}, "hole barrier": {"bar": "missed, with an error in a change of substrate of 0.80 eV, against a bar of 0.40 and 1.71 for predicting no change", "least_change_taken_as_resolved": "0.8 eV"}}, "failed": {"a barrier's change between two metals on one substrate": "an error of 0.44 eV, against a bar of 0.40 and 0.38 for predicting no change", "work of separation": "an error in a change of 1.04 J/m², against a bar of 0.45 and 0.54 for predicting no change"}}, "known_limit": "Against measurements of liquid metals on crystals with a gap, this method's works of separation did worse than predicting no change. They are those of ideal, clean faces, and can be many times the measured ones, above all on diamond, SiC and nitrides. Our DFT code often warns that a k-mesh, which is shifted off Γ, lacks the crystal's symmetry. For 107 bulk crystals with that warning, the HSE06 gaps were within 0.1 eV of VASP's. Its effect on the slabs is untested.", "warnings": ["Nothing tests how far the two crystals would react in time, or whether this interface could be grown. Other faces, endings or oxygen contents can give very different values."], "substrate": {"formula": "AlSb", "space_group": "F-43m", "lattice_lengths_A": [6.165, 6.165, 6.165], "face": "(110)", "cells_in_the_ending": 1, "outer_planes_before_relaxing": "AlSb, AlSb at 2.2 Å", "on_the_relaxed_bare_face": "each element's outermost atom lies at a depth of 0.0 Å for Sb and 0.8 Å for Al", "hse06_gap_eV": 1.55, "r2scan_rvv10_gap_without_spin_orbit_coupling_eV": 1.45, "spin_orbit_coupling_included": true, "bare_ionisation_energy_eV": 5.07, "bare_electron_affinity_eV": 3.51}, "film": {"formula": "CuAl", "space_group": "C2/m", "lattice_lengths_A": [11.932, 4.062, 6.834], "face": "(11-2)", "cells_in_the_ending": 1, "outer_planes_before_relaxing": "CuAl, CuAl₂ at 0.6 Å, CuAl at 0.9 Å, CuAl at 1.4 Å", "on_the_relaxed_bare_face": "each element's outermost atom lies at a depth of 0.0 Å for Cu and 0.3 Å for Al", "note": "The lattice lengths are the unstrained crystal's, and the bare levels the strained film's.", "bare_work_function_eV": 4.39}, "fit": "1 cell of CuAl(11-2) on 2 of AlSb(110), with [1-10] along [001], in 53.8 Å² and 94 atoms; the film is strained by +2.1% and −2.2% in the plane and +0.3% along its normal", "values": {"electron_barrier_eV": 0.97, "hole_barrier_eV": 0.59, "work_of_separation_J_per_m2": 1.41, "shortest_distance_across_A": 2.53, "interface_dipole_eV": -0.09}, "standard_errors": {"electron_barrier_eV": 0.01, "hole_barrier_eV": 0.01, "interface_dipole_eV": 0.01, "shortest_distance_across_A": 0.05}, "definitions": {"electron_barrier_eV": "The substrate's conduction edge less the Fermi level.", "hole_barrier_eV": "The Fermi level less the substrate's valence edge.", "work_of_separation_J_per_m2": "The energy to part the interface into two relaxed slabs, with the film still strained.", "shortest_distance_across_A": "The shortest distance between an atom of the substrate and one of the film.", "interface_dipole_eV": "How far joining raises the film's levels against the substrate's, from where a common vacuum level puts them.", "standard_errors": "Rough allowances for tied endings, a field in a slab, charge in r²SCAN's bands or a semimetal's gap on the k-mesh. They aren't statistical, and leave out the method's own error."}, "search": ["the learned potential PET-MAD, with D3's dispersion, relaxed 48 placings of 3 pairs of endings, and has a work of separation of 1.56 J/m² for this one", "AlSb ends, before relaxing and in one cell of its face, in AlSb, AlSb at 2.2 Å", "CuAl ends, before relaxing and in one cell of its face, in CuAl, CuAl₂ at 0.6 Å, CuAl at 0.9 Å, CuAl at 1.4 Å"], "other_endings": ["in the same DFT with CuAl ending in Cu, CuAl at 0.6 Å, CuAl₂ at 1.1 Å, CuAl at 1.5 Å, which ranks 0.01 J/m² behind: electron barrier 0.96 eV, hole barrier 0.60 eV, dipole −0.08 eV and work of separation 1.40 J/m², with a bare work function of 4.39 eV for CuAl and Cu–Al nearest across (its joined cell's furthest atom, of Al, moved 1.07 Å)", "in the same DFT with CuAl ending in Cu, Cu at 0.6 Å, CuAl at 1.1 Å, CuAl₂ at 1.7 Å, which ranks 0.14 J/m² behind: electron barrier 0.96 eV, hole barrier 0.59 eV, dipole −0.24 eV and work of separation 1.43 J/m², with a bare work function of 4.24 eV for CuAl and Cu–Al nearest across (its joined cell's furthest atom, of Al, moved 0.54 Å)", "another pair of endings ties with the first, in this ranking or in the potential's alone, so its values could have come first"], "bonding": "shortest distance across 2.53 Å (Cu–Al, the film's atom first); contacts within 1.17 times their covalent radii and 0.7 Å of both atoms' shortest: Cu–Al 7.4 per nm² at 2.53–2.78 Å, Cu–Sb 5.6 per nm² at 2.63–2.87 Å, Al–Al 5.6 per nm² at 2.72–2.75 Å, Al–Sb 5.6 per nm² at 2.77–3.04 Å", "structure": {"cell_A": [[0.0, 6.165, 0.0], [-8.719, 0.0, 0.0], [0.0, 0.0, 50.4]], "symbols": "Al Sb Al Sb Al Sb Al Sb Al Sb Al Sb Al Sb Al Sb Al Sb Al Sb Al Sb Al Sb Al Sb Al Sb Al Sb Al Sb Al Sb Al Sb Al Sb Al Sb Al Sb Al Sb Cu Cu Al Al Cu Al Cu Al Al Cu Cu Cu Al Al Cu Al Cu Al Al Cu Cu Cu Al Al Cu Al Cu Al Al Cu Cu Cu Al Al Cu Al Cu Al Al Cu Cu Cu Al Al Cu Al Cu Al Al Cu", "substrate_atoms": 44, "positions_from_the_learned_potential_A": [[-4.37, 0.49, 8.5], [-2.18, 1.73, 7.69], [-2.18, 3.06, 10.02], [-4.36, 4.61, 10.16], [-4.36, 0.02, 12.32], [-2.18, 1.57, 12.27], [-2.18, 3.08, 14.48], [-4.36, 4.62, 14.48], [-4.36, 0.0, 16.66], [-2.18, 1.54, 16.66], [-2.18, 3.08, 18.84], [-4.36, 4.62, 18.84], [-4.36, 0.0, 21.02], [-2.18, 1.54, 21.02], [-2.18, 3.08, 23.2], [-4.36, 4.62, 23.2], [-4.35, 0.03, 25.36], [-2.14, 1.52, 25.34], [-2.22, 3.14, 27.43], [-4.38, 4.64, 27.51], [-4.06, 5.45, 30.1], [-2.37, 1.35, 29.41], [-0.01, 0.49, 8.5], [-6.54, 1.73, 7.69], [-6.54, 3.06, 10.02], [-8.72, 4.61, 10.16], [-0.0, 0.02, 12.32], [-6.54, 1.57, 12.27], [-6.54, 3.08, 14.48], [-8.72, 4.62, 14.48], [0.0, 0.0, 16.66], [-6.54, 1.54, 16.66], [-6.54, 3.08, 18.84], [0.0, 4.62, 18.84], [-8.72, 0.0, 21.02], [-6.54, 1.54, 21.02], [-6.54, 3.08, 23.2], [-8.72, 4.62, 23.2], [-0.01, 6.09, 25.44], [-6.57, 1.5, 25.32], [-6.55, 3.13, 27.39], [-0.01, 4.62, 27.74], [-8.59, 0.26, 29.91], [-6.21, 1.44, 29.41], [-1.48, 5.21, 42.71], [-2.89, 0.97, 42.35], [-5.33, 0.37, 42.07], [-0.36, 1.09, 42.2], [-6.85, 2.26, 41.92], [-4.33, 2.81, 41.99], [-1.86, 3.09, 41.61], [-8.29, 4.24, 41.65], [-3.29, 5.15, 41.07], [-5.84, 4.37, 41.05], [-7.32, 0.18, 40.59], [-8.66, 2.21, 39.98], [-2.51, 1.47, 39.89], [-6.13, 2.18, 39.57], [-3.96, 3.51, 39.42], [-1.38, 3.98, 39.33], [-7.57, 4.36, 39.12], [-5.4, 5.69, 39.02], [-0.27, 0.28, 38.61], [-2.86, 5.65, 38.54], [-4.29, 1.5, 38.01], [-5.71, 3.5, 37.48], [-8.29, 2.74, 37.45], [-3.16, 3.48, 37.06], [-1.01, 4.81, 36.93], [-7.16, 5.23, 36.77], [-4.58, 5.64, 36.62], [-2.43, 0.81, 36.49], [-6.03, 1.56, 36.11], [-8.62, 0.78, 36.06], [-1.31, 2.79, 35.52], [-2.74, 4.8, 35.0], [-5.33, 4.02, 34.94], [-0.21, 4.77, 34.51], [-6.75, 6.11, 34.43], [-4.21, 0.33, 34.24], [-1.66, 0.79, 34.1], [-8.13, 2.12, 34.03], [-3.13, 2.86, 33.65], [-5.64, 2.08, 33.51], [-7.03, 4.11, 32.99], [-8.5, 6.08, 32.45], [-2.33, 5.27, 32.47], [-5.95, 6.1, 31.98], [-3.71, 1.17, 31.93], [-1.22, 1.76, 31.88], [-7.48, 2.06, 31.62], [-5.29, 3.34, 31.35], [-0.19, 4.06, 31.19], [-2.79, 3.41, 31.09]], "relaxed_positions_A": [[-4.37, 0.49, 8.5], [-2.18, 1.73, 7.69], [-2.18, 3.06, 10.02], [-4.36, 4.61, 10.16], [-4.36, 0.02, 12.32], [-2.18, 1.57, 12.27], [-2.18, 3.08, 14.48], [-4.36, 4.62, 14.48], [-4.36, 0.0, 16.66], [-2.18, 1.54, 16.66], [-2.18, 3.08, 18.84], [-4.36, 4.62, 18.84], [-4.36, 0.0, 21.02], [-2.18, 1.54, 21.02], [-2.18, 3.08, 23.2], [-4.36, 4.62, 23.2], [-4.37, 0.04, 25.37], [-2.17, 1.54, 25.35], [-2.25, 3.16, 27.45], [-4.41, 4.67, 27.56], [-3.99, 5.36, 30.19], [-2.38, 1.34, 29.43], [-0.01, 0.49, 8.5], [-6.54, 1.73, 7.69], [-6.54, 3.06, 10.02], [-8.72, 4.61, 10.16], [-0.0, 0.02, 12.32], [-6.54, 1.57, 12.27], [-6.54, 3.08, 14.48], [-8.72, 4.62, 14.48], [0.0, 0.0, 16.66], [-6.54, 1.54, 16.66], [-6.54, 3.08, 18.84], [0.0, 4.62, 18.84], [-8.72, 0.0, 21.02], [-6.54, 1.54, 21.02], [-6.54, 3.08, 23.2], [-8.72, 4.62, 23.2], [-0.02, 6.13, 25.41], [-6.58, 1.53, 25.33], [-6.58, 3.17, 27.41], [-0.05, 4.68, 27.69], [-8.62, 0.23, 29.89], [-6.28, 1.44, 29.4], [-1.44, 5.18, 42.8], [-2.85, 0.95, 42.44], [-5.29, 0.34, 42.16], [-0.32, 1.07, 42.29], [-6.81, 2.23, 42.01], [-4.29, 2.78, 42.08], [-1.82, 3.06, 41.71], [-8.25, 4.22, 41.74], [-3.25, 5.12, 41.16], [-5.8, 4.34, 41.14], [-7.28, 0.15, 40.68], [-8.62, 2.18, 40.08], [-2.47, 1.44, 39.98], [-6.09, 2.15, 39.66], [-3.92, 3.48, 39.51], [-1.34, 3.95, 39.42], [-7.53, 4.33, 39.21], [-5.36, 5.66, 39.11], [-0.23, 0.25, 38.7], [-2.82, 5.62, 38.63], [-4.25, 1.47, 38.1], [-5.67, 3.47, 37.57], [-8.25, 2.71, 37.54], [-3.12, 3.45, 37.15], [-0.97, 4.78, 37.02], [-7.12, 5.2, 36.86], [-4.54, 5.61, 36.71], [-2.39, 0.78, 36.58], [-6.02, 1.54, 36.16], [-8.58, 0.75, 36.13], [-1.26, 2.77, 35.59], [-2.72, 4.75, 35.07], [-5.3, 3.98, 35.01], [-0.19, 4.75, 34.57], [-6.72, 6.06, 34.48], [-4.19, 0.3, 34.31], [-1.64, 0.76, 34.18], [-8.1, 2.07, 34.08], [-3.12, 2.83, 33.68], [-5.63, 2.05, 33.55], [-7.0, 4.08, 33.06], [-8.48, 6.04, 32.45], [-2.31, 5.23, 32.53], [-5.94, 6.08, 32.0], [-3.71, 1.1, 31.97], [-1.21, 1.72, 31.92], [-7.48, 2.05, 31.66], [-5.28, 3.28, 31.38], [-0.19, 4.03, 31.22], [-2.77, 3.36, 31.14]], "largest_force_eV_per_A": 0.017}, "run_times": ["structure search with the learned potential PET-MAD and D3 (94 atoms): 330 s on 16 vCPUs (AMD EPYC).", "r²SCAN+rVV10 potentials and edges of a bulk crystal in our DFT code (2 atoms): 8 s on 16 vCPUs (AMD EPYC).", "HSE06 band edges of a bulk crystal in our DFT code (2 atoms): 15 s on 16 vCPUs (AMD EPYC).", "r²SCAN+rVV10 relaxation of a slab in our DFT code, 7 runs (44 to 94 atoms): 37 to 275 s each on 16 vCPUs (AMD EPYC).", "r²SCAN+rVV10 single point of a slab in our DFT code, 7 runs (44 to 94 atoms): 52 to 252 s each on 16 vCPUs (AMD EPYC)."]}